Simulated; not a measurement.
{"subject": "Segregation of Bi to the Σ9 (221)[1-10] symmetric tilt boundary of Au (fcc)", "series": ["Guests at the Σ9 (221)[1-10] symmetric tilt boundary of Au (fcc), in which the guest changes", "Bi at the grain boundaries of Au (fcc), in which the boundary changes", "Bi at the Σ9 (221)[1-10] symmetric tilt boundary of fcc metals, in which the host changes"], "method": "Plane-wave PAW r²SCAN, at a cutoff of 420 eV, with no spin–orbit coupling, zero-point energy or entropy. The periodic cell has 114 sites and one guest for every 0.77 nm² of the boundary, 8.7 Å from its images. Its size is fixed, and its second boundary, whose atoms are held, is 13.4 Å away. The learned potential PET-MAD proposed forms at the boundary from 21 starts. r²SCAN relaxed 6 of those forms, mostly the likeliest to be lowest. The perfect crystal, in a cell of 108 sites, was searched likewise. The starts had the guest both on sites and in holes, and an atom that it replaces goes to the perfect crystal. A guest beside a vacancy wasn't tried, and a large one may lie lower there. Relaxations ran to 0.015 eV/Å, looser than the program's default, on 5 k-points with a Gaussian smearing of 0.25 eV. Each energy is a single point on 28 k-points, at a smearing of 0.15 eV, with a search for lower electronic states, extrapolated to no smearing. In those the program solves a few k-points and interpolates to the rest, which isn't its default, and the search's trials take a coarser mesh. The other cells' meshes are about as dense. The other methods are such single points on r²SCAN's lowest structures, scaled to their own volume of Au: PBEsol (330 eV, lengths × 0.9893) and RPBE (330 eV, lengths × 1.0183). Neighbours are an element's atoms up to 1.25 times as far as its nearest. A segregation energy is a form's energy less that of the guest's lowest form in the perfect crystal, so a negative one means that the boundary binds it. Whether the guest would dissolve or precipitate isn't tested.", "known_errors": "In our tests on 14 cases in metals, twice the area moved the lowest segregation energy by 0.04 eV on average (6% of the mean size, and at most 0.20 eV), and the change in the work of separation by 0.05 eV on average (5% of the mean size, and at most 0.39 eV). Harder searches on other potentials found a form over 0.05 eV lower, in the bulk or at the boundary, in none of 40 random cases, and on the faces in 1 of 40.", "lab_check": "This sort missed its lab check, of segregation energies in metals. Differences between guests' enthalpies in one metal were off by 0.43 eV, or 139% of their measured size. The median of three of our higher-energy boundaries stood for a polycrystal. Ours is the lowest site's energy at 0 K, while a measurement is made hot, and averages over many sites.", "clean_boundary": {"method": "r²SCAN", "crystal": "fcc", "sigma": 9, "disorientation_deg": 38.94, "energy_J_m2": 0.301, "excess_volume_A": 0.35, "work_of_separation_J_m2": 1.64, "roomiest_hole_radius_A": 2.25, "roomiest_hole_radius_in_the_bulk_A": 2.06, "repeat_in_coincidence_cells": 1, "found_by": "A search of 3,316 trials on interatomic potentials, ranked by the learned PET-MAD, varied the grains' slide, the boundary's number of atoms and its repeat, at the crystal's composition. r²SCAN relaxed the lowest candidates, and this is the lowest of those that ended soundly, or the simplest that ties with it."}, "in_the_perfect_crystal": [{"form": "in place of Au", "r²SCAN": {"site_without_the_guest": {"neighbours": "12 Au at a mean 2.92 Å", "Voronoi_volume_A3": 17.5}, "guest_to_neighbours_A": {"Au": [3.0, 3.0, 3.0, 3.0, 3.0, 3.0, 3.0, 3.0, 3.0, 3.0, 3.0, 3.0]}, "guest_Voronoi_volume_A3": 19.1, "largest_move_of_the_host_A": 0.09, "guest_Bader_charge_e": 0.8}}], "at_the_boundary": [{"form": "in place of Au, 1.3 Å from the plane (the roomiest site)", "such_places_per_nm2": 7.84, "r²SCAN": {"site_without_the_guest": {"neighbours": "10 Au at a mean 2.89 Å", "Voronoi_volume_A3": 19.1}, "guest_off_that_site_A": 0.35, "guest_to_neighbours_A": {"Au": [2.8, 2.94, 2.95, 2.97, 2.98, 3.09, 3.1, 3.12, 3.14, 3.14, 3.29]}, "guest_Voronoi_volume_A3": 21.0, "largest_move_of_the_host_A": 0.29, "guest_Bader_charge_e": 0.82, "segregation_energy_eV": -0.49}}, {"form": "in place of Au, 2.5 Å from the plane", "such_places_per_nm2": 7.84, "r²SCAN": {"site_without_the_guest": {"neighbours": "11 Au at a mean 2.91 Å", "Voronoi_volume_A3": 18.6}, "guest_to_neighbours_A": {"Au": [2.89, 2.9, 2.93, 2.93, 2.96, 2.97, 3.11, 3.12, 3.12, 3.12, 3.16]}, "guest_Voronoi_volume_A3": 20.5, "largest_move_of_the_host_A": 0.18, "guest_Bader_charge_e": 0.8, "segregation_energy_eV": -0.34}}, {"form": "in place of Au, 0.6 Å from the plane", "such_places_per_nm2": 7.84, "r²SCAN": {"site_without_the_guest": {"neighbours": "10 Au at a mean 2.86 Å", "Voronoi_volume_A3": 18.3}, "guest_to_neighbours_A": {"Au": [2.86, 2.94, 2.94, 2.96, 2.97, 2.97, 2.97, 3.0, 3.0, 3.03]}, "guest_Voronoi_volume_A3": 20.4, "largest_move_of_the_host_A": 0.2, "guest_Bader_charge_e": 0.77, "segregation_energy_eV": -0.32}}, {"form": "in place of Au, 1.8 Å from the plane", "such_places_per_nm2": 7.84, "r²SCAN": {"site_without_the_guest": {"neighbours": "11 Au at a mean 2.91 Å", "Voronoi_volume_A3": 18.5}, "guest_to_neighbours_A": {"Au": [2.92, 2.92, 2.92, 2.92, 2.97, 2.98, 3.1, 3.11, 3.18, 3.24, 3.24, 3.26]}, "guest_Voronoi_volume_A3": 20.5, "largest_move_of_the_host_A": 0.28, "guest_Bader_charge_e": 0.8, "segregation_energy_eV": -0.32}}, {"form": "in place of Au, 4.0 Å from the plane", "such_places_per_nm2": 7.84, "r²SCAN": {"site_without_the_guest": {"neighbours": "12 Au at a mean 2.93 Å", "Voronoi_volume_A3": 17.7}, "guest_to_neighbours_A": {"Au": [2.94, 2.96, 2.97, 2.97, 2.97, 3.05, 3.05, 3.07, 3.1, 3.1, 3.1, 3.11]}, "guest_Voronoi_volume_A3": 19.7, "largest_move_of_the_host_A": 0.31, "guest_Bader_charge_e": 0.82, "segregation_energy_eV": -0.16}}, {"form": "in place of Au, 3.3 Å from the plane (the tightest site)", "such_places_per_nm2": 7.84, "r²SCAN": {"site_without_the_guest": {"neighbours": "12 Au at a mean 2.92 Å", "Voronoi_volume_A3": 17.5}, "guest_to_neighbours_A": {"Au": [2.91, 2.96, 2.96, 2.96, 2.96, 3.03, 3.03, 3.04, 3.04, 3.05, 3.08, 3.08]}, "guest_Voronoi_volume_A3": 19.2, "largest_move_of_the_host_A": 0.25, "guest_Bader_charge_e": 0.81, "segregation_energy_eV": -0.06}}], "lowest_form": {"segregation_energy_eV": {"r²SCAN": -0.49, "PBEsol": -0.6, "RPBE": -0.38}, "agreement": "The methods agree on the sign. In r²SCAN, PBEsol and RPBE the boundary binds the guest. They span 0.22 eV, or 37% of the largest."}, "cohesion": {"method": "The cell is parted at the weakest cut that was found for the clean boundary (others may be as weak) by 13 Å of vacuum, with a dipole correction, and relaxed. The change in the work of separation is the guest's energy on the faces less that in its lowest form at the boundary (Rice and Wang's measure), so a positive one strengthens it and a negative one embrittles it. This is ideal brittle parting, with no plasticity, and it matters only as far as the guest gathers there. r²SCAN relaxed 3 of the potential's forms on the faces.", "lab_check": "This sort passed its lab check, of the sign of a guest's effect on cohesion in metals. Most of those measurements are loose, and the size of the change is unchecked.", "with_the_guest_in_its_lowest_form_on_or_just_under_either_face": {"form": "in place of Au, 0.4 Å beyond the outermost plane of a face", "r²SCAN": {"site_without_the_guest": {"neighbours": "7 Au at a mean 2.83 Å"}, "guest_off_that_site_A": 0.38, "guest_to_neighbours_A": {"Au": [2.93, 2.94, 3.0, 3.0, 3.0, 3.01, 3.01]}, "largest_move_of_the_host_A": 0.17, "guest_Bader_charge_e": 0.62, "change_in_work_function_eV": -0.31, "segregation_energy_eV": -1.52}, "change_in_work_of_separation_eV_per_guest": {"r²SCAN": -1.04, "PBEsol": -0.98, "RPBE": -0.69}, "at_this_coverage": {"r²SCAN": {"J_m2": -0.22, "percent_of_the_clean_work": -13.3}}, "agreement": "The methods agree on the sign. In r²SCAN, PBEsol and RPBE it lowers the work of separation of the boundary. They span 0.35 eV, or 34% of the largest."}, "with_the_guest_left_where_that_cut_finds_it": {"form": "in place of Au, 0.6 Å beyond the outermost plane of a face", "r²SCAN": {"site_without_the_guest": {"neighbours": "9 Au at a mean 2.90 Å"}, "guest_off_that_site_A": 1.1, "guest_to_neighbours_A": {"Au": [2.93, 2.93, 2.96, 2.97, 3.13, 3.14]}, "largest_move_of_the_host_A": 0.15, "guest_Bader_charge_e": 0.63, "change_in_work_function_eV": -0.42, "segregation_energy_eV": -1.14}, "change_in_work_of_separation_eV_per_guest": {"r²SCAN": -0.65, "PBEsol": -0.47, "RPBE": -0.37}, "at_this_coverage": {"r²SCAN": {"J_m2": -0.14, "percent_of_the_clean_work": -8.3}}, "agreement": "The methods agree on the sign. In r²SCAN, PBEsol and RPBE it lowers the work of this parting, which isn't the easiest. They span 0.28 eV, or 43% of the largest."}}, "structure": {"about": "The lowest form at the boundary, relaxed in r²SCAN, in Å, from the guest outwards. The boundary is normal to z.", "cell": [[8.749, 0.0, 0.0], [0.0, 8.749, 0.0], [0.0, 0.0, 26.813]], "atoms": "Bi 0.00 0.00 0.00; Au 0.01 -2.28 1.62; Au -1.54 2.49 0.30; Au 1.54 2.50 0.31; Au 2.96 -0.05 -0.30; Au -2.96 -0.05 -0.30; Au 1.48 -2.57 -0.88; Au -1.48 -2.58 -0.87; Au 0.00 -1.02 -2.95; Au -1.47 1.43 -2.38; Au 1.47 1.44 -2.37; Au 0.00 1.82 2.74; Au -1.44 -0.55 3.45; Au 1.45 -0.55 3.45; Au -2.91 -2.11 1.55; Au 2.92 -2.10 1.55; Au 0.00 3.87 -1.63; Au -2.91 -1.04 -3.01; Au 2.91 -1.04 -3.01; Au -2.92 1.79 2.75; Au 2.93 1.79 2.75; Au 4.37 2.37 0.31; Au -1.49 4.25 2.35; Au 1.50 4.26 2.36; Au -4.37 -2.53 -0.88; Au -2.95 3.89 -1.66; Au 2.94 3.89 -1.66; Au 4.37 1.42 -2.40; Au -1.44 -3.44 -3.70; Au 1.45 -3.44 -3.70; Au 0.00 2.87 -4.40; Au 0.01 -3.00 4.36; Au -1.45 0.41 -5.07; Au 1.46 0.41 -5.08; Au -4.37 -0.55 3.45; Au 0.01 0.85 5.56; Au -2.92 -2.96 4.31; Au 2.93 -2.96 4.31; Au -2.91 2.88 -4.43; Au 2.92 2.88 -4.43; Au 0.01 -2.00 -5.75; Au -1.45 3.26 4.99; Au 1.47 3.27 4.99; Au -2.91 0.86 5.55; Au 2.93 0.86 5.55; Au -4.37 4.28 2.27; Au -1.45 -1.53 6.31; Au 1.47 -1.53 6.31; Au -4.37 -3.44 -3.71; Au -4.37 0.41 -5.08; Au -2.91 -2.00 -5.77; Au 2.92 -2.01 -5.77; Au 0.01 1.84 -7.13; Au -4.36 3.29 4.95; Au -4.36 -1.53 6.31; Au -1.44 4.30 -6.45; Au 1.46 4.30 -6.45; Au -2.90 1.83 -7.13; Au 2.93 1.83 -7.13; Au -1.44 -0.57 -7.85; Au 1.47 -0.57 -7.86; Au 0.02 -4.00 7.03; Au -1.45 2.32 7.68; Au 1.48 2.31 7.68; Au 0.01 -0.11 8.35; Au -2.90 -3.99 7.00; Au 2.94 -3.99 7.00; Au -2.90 -0.10 8.34; Au 2.93 -0.10 8.34; Au -4.37 4.30 -6.46; Au 0.02 -2.99 -8.48; Au -4.36 -0.57 -7.86; Au -4.36 2.32 7.66; Au -2.90 -2.99 -8.49; Au 2.93 -2.99 -8.49; Au -1.44 -2.56 9.05; Au 1.48 -2.56 9.05; Au -1.44 3.28 -9.14; Au 1.48 3.28 -9.14; Au 0.02 0.82 -9.96; Au -4.36 -2.56 9.04; Au -2.89 0.82 -9.96; Au 2.94 0.82 -9.96; Au 0.02 3.78 9.77; Au -1.44 1.36 10.40; Au 1.48 1.36 10.40; Au -4.35 3.27 -9.14; Au -1.43 -1.53 -10.63; Au 1.49 -1.53 -10.63; Au -2.90 3.78 9.77; Au 2.94 3.78 9.76; Au 0.02 -1.11 11.05; Au -4.35 1.36 10.39; Au -2.90 -1.11 11.05; Au 2.94 -1.11 11.05; Au -4.35 -1.53 -10.63; Au 0.03 -3.98 -11.18; Au -1.43 2.40 -11.83; Au 1.49 2.40 -11.83; Au -2.89 -3.98 -11.18; Au 2.95 -3.98 -11.18; Au -1.43 -3.56 11.87; Au 1.49 -3.56 11.86; Au -4.35 2.40 -11.83; Au 0.03 2.84 12.55; Au -4.35 -3.56 11.86; Au -1.43 0.39 13.09; Au -2.89 2.84 12.55; Au 1.49 0.39 13.09; Au 2.95 2.84 12.55; Au 0.03 -1.98 -13.07; Au -2.89 -1.98 -13.07; Au 2.95 -1.98 -13.07; Au -4.35 0.39 13.09"}, "run_times": ["relaxations with the learned potential PET-MAD, which propose the guest's sites, 3 runs (108 to 114 atoms): 72 to 123 s each on 16 vCPUs (AMD EPYC, Intel Xeon).", "r²SCAN relaxation, 12 runs (108 to 114 atoms): 86 to 291 s each on 8 vCPUs (AMD EPYC).", "r²SCAN single point, with a search for lower electronic states, in the DFT code, 10 runs (108 to 115 atoms): 35 to 48 s each on one H200.", "r²SCAN single point, with a search for lower electronic states, in the DFT code, 2 runs (108 to 114 atoms): 167 to 386 s each on 16 vCPUs (AMD EPYC).", "PBEsol stresses of the perfect crystal, for its lattice, in the DFT code (1 atoms): 5 s on 16 vCPUs (AMD EPYC).", "PBEsol single point, with a search for lower electronic states, in the DFT code, 7 runs (108 to 114 atoms): 19 to 22 s each on one H200.", "RPBE stresses of the perfect crystal, for its lattice, in the DFT code (1 atoms): 8 s on 16 vCPUs (AMD EPYC).", "RPBE single point, with a search for lower electronic states, in the DFT code, 4 runs (108 to 114 atoms): 16 to 23 s each on one H200.", "RPBE single point, with a search for lower electronic states, in the DFT code, 3 runs (108 to 114 atoms): 17 to 27 s each on one H100.", "r²SCAN relaxation, 4 runs (114 atoms): 11 to 16 s each on one H200.", "r²SCAN relaxation (115 atoms): 15 s on one H100.", "r²SCAN single point, with a search for lower electronic states, in the DFT code (114 atoms): 50 s on one H100."]}